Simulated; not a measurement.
{"material": "P-4m2 AlInP₂(100) [zincblende (110)] on P4/nmm BaHBr(101)", "family": "junctions of semiconductors and insulators", "design": {"substrate": "BaHBr", "film": "AlInP2", "fit": 1}, "method": "One abrupt interface between two stoichiometric slabs in vacuum, at 0 K, with the film strained to the substrate. Indices are on the axes of each space group's standard setting. Each crystal was relaxed beforehand in r²SCAN+rVV10 in VASP. The learned potential PET-MAD ranked its faces and endings, and with D3 chose the arrangement, and but for magnetic metals and some other magnets set the film's thinning and inner displacements and each slab's far face, which DFT holds as they are. r²SCAN+rVV10 in our DFT code (PAW, 480 eV, dipole correction) relaxed up to 6 Å on each side of the interface, and the same atoms of each slab alone, for up to three pairs of endings. The values are those of the pair with the highest work of separation less the cost of its two cuts, which is the potential's less what the bare slabs gain in DFT. Band edges are those of the unstrained bulk crystals in HSE06, plus any spin–orbit shift from r²SCAN in VASP, lined up by the atoms' potentials in each slab's middle, and followed to the interface along any field there.", "check_against_measurements": {"summary": "The valence offsets were compared with published measurements on 103 pairs, whatever face was measured, and the conduction offsets on 40, many of them derived from measured gaps. They were 0.91 and 0.93 eV off (root mean square). Half of the valence offsets were within 0.38 eV, but 19 missed by over 1 eV, and the worst by 3.9 eV. Sorted afterwards, those with a face that is said to be made neutral by a partly filled plane, or with a warning of a field, did no better than predicting no change, and those with a gap of over 6 eV were about 1.2 eV off. The work and the dipole are unchecked. About a fifth of the library was added after this comparison: most of its magnets, ordered alloys and semimetals, every crystal of over 24 atoms, and those with Pr, Nd or a noble gas.", "properties": {"valence offset": {"bar": "missed, with a mean error in a change of 0.92 eV, against a bar of 0.35 and 1.76 for predicting no change", "least_change_taken_as_resolved": "0.95 eV"}, "conduction offset": {"bar": "missed, with a mean error in a change of 0.70 eV, against a bar of 0.35 and 1.42 for predicting no change", "least_change_taken_as_resolved": "0.95 eV"}}}, "warnings": ["Under this face, AlInP₂'s ordered cell has planes with unlike shares of In and Al, where a random alloy's are alike. So its bare levels and the values belong to this ordering and ending, and needn't be the alloy's.", "AlInP₂ is a small ordered cell, which stands for a crystal whose mixed atoms are usually disordered. Its gap and band edges may differ from a random one's by a few tenths of an eV.", "Nothing tests how far the two crystals would react in time, or whether this interface could be grown. Other faces, endings or oxygen contents can give very different values."], "caution": "Some of these results are doubtful; see the notes after them.", "substrate": {"formula": "BaHBr", "space_group": "P4/nmm", "lattice_lengths_A": [4.518, 4.518, 7.338], "face": "(101)", "cells_in_the_ending": 1, "outer_planes_before_relaxing": "Br, H at 0.6 Å, Ba at 1.3 Å, Ba at 1.8 Å", "on_the_relaxed_bare_face": "each element's outermost atom lies at a depth of 0.0 Å for Br, 0.6 Å for H and 1.2 Å for Ba", "hse06_gap_eV": 4.08, "r2scan_rvv10_gap_without_spin_orbit_coupling_eV": 3.44, "spin_orbit_coupling_included": true, "bare_ionisation_energy_eV": 6.37, "bare_electron_affinity_eV": 2.3}, "film": {"formula": "AlInP2", "space_group": "P-4m2", "lattice_lengths_A": [4.0, 4.0, 5.688], "face": "(100)", "cells_in_the_ending": 1, "outer_planes_before_relaxing": "AlP, InP at 2.0 Å", "on_the_relaxed_bare_face": "each element's outermost atom lies at a depth of 0.0 Å for P, 0.7 Å for Al and 2.1 Å for In", "note": "The lattice lengths are the unstrained crystal's, and the bare levels the strained film's.", "hse06_gap_eV": 2.19, "r2scan_rvv10_gap_without_spin_orbit_coupling_eV": 1.84, "spin_orbit_coupling_included": true, "bare_ionisation_energy_eV": 5.99, "bare_electron_affinity_eV": 3.8}, "fit": "5 cells of AlInP₂(100) on 3 of BaHBr(101), with [02-1] along [1-1-1], in 116.8 Å² and 190 atoms; the film is strained by +3.6% and −0.9% in the plane and −1.0% along its normal", "values": {"valence_offset_eV": 1.93, "conduction_offset_eV": 0.04, "work_of_separation_J_per_m2": 0.81, "shortest_distance_across_A": 1.72, "interface_dipole_eV": 1.54, "alignment": "between types I and II, as the two conduction edges are nearly level"}, "standard_errors": {}, "definitions": {"valence_offset_eV": "The film's valence edge less the substrate's.", "conduction_offset_eV": "The film's conduction edge less the substrate's.", "work_of_separation_J_per_m2": "The energy to part the interface into two relaxed slabs, with the film still strained.", "shortest_distance_across_A": "The shortest distance between an atom of the substrate and one of the film.", "interface_dipole_eV": "How far joining raises the film's levels against the substrate's, from where a common vacuum level puts them."}, "search": ["the learned potential PET-MAD, with D3's dispersion, relaxed 32 placings of 2 pairs of endings, and has a work of separation of 0.78 J/m² for this one", "BaHBr ends, before relaxing and in one cell of its face, in Br, H at 0.6 Å, Ba at 1.3 Å, Ba at 1.8 Å", "AlInP₂ ends, before relaxing and in one cell of its face, in AlP, InP at 2.0 Å", "AlInP₂'s indices are on its ordered cell's axes, and its (100) is the (110) face of its parent zincblende"], "other_endings": ["in the same DFT with AlInP₂ ending in InP, AlP at 2.0 Å, which ranks 0.22 J/m² behind: valence offset +1.72 eV, conduction offset −0.17 eV, dipole +1.18 eV and work of separation 0.59 J/m², with a bare ionisation energy of 5.84 eV for AlInP₂ and In–H nearest across (its joined cell's furthest atom, of Br, moved 3.72 Å; less sure, for a rearranged joined cell)"], "bonding": "shortest distance across 1.72 Å (Al–H, the film's atom first); contacts within 1.17 times their covalent radii and 0.7 Å of both atoms' shortest: Al–H 1.7 per nm² at 1.72–1.74 Å, Al–Br 2.6 per nm² at 2.47–2.57 Å, P–Ba 4.3 per nm² at 3.08–3.45 Å", "structure": {"cell_A": [[4.518, 8.618, 0.0], [-9.036, 8.618, 0.0], [0.0, 0.0, 51.2]], "symbols": "Br H Ba Ba H Br Br H Ba Ba H Br Br H Ba Ba H Br Br H Ba Ba H Br Br H Ba Ba H Br Br H Ba Ba H Br Br H Ba Ba H Br Br H Ba Ba H Br Br H Ba Ba H Br Br H Ba Ba H Br Br H Ba Ba H Br Br H Ba Ba H Br Br H Ba Ba H Br Br H Ba Ba H Br Br H Ba Ba H Br In P Al P In P Al P In P Al P In P Al P In P Al P In P Al P In P Al P In P Al P In P Al P In P Al P In P Al P In P Al P In P Al P In P Al P In P Al P In P Al P In P Al P In P Al P In P Al P In P Al P In P Al P In P Al P In P Al P In P Al P In P Al P", "substrate_atoms": 90, "positions_from_the_learned_potential_A": [[-2.25, 11.78, 6.59], [-6.77, 6.65, 7.14], [-4.51, 13.9, 7.78], [-2.26, 9.0, 8.33], [-4.52, 16.4, 8.93], [-4.52, 11.07, 9.72], [-2.26, 14.25, 10.34], [-2.26, 8.93, 10.98], [-4.52, 16.35, 11.72], [-2.26, 11.35, 12.14], [-4.52, 10.13, 12.89], [-4.52, 13.46, 13.49], [-6.78, 7.98, 14.21], [-2.26, 11.31, 14.82], [-4.52, 10.1, 15.56], [-2.26, 13.71, 15.99], [-4.52, 12.5, 16.74], [-4.52, 15.83, 17.34], [-2.26, 10.35, 18.06], [-2.26, 13.68, 18.66], [-4.52, 12.47, 19.41], [-6.75, 7.49, 19.82], [-4.51, 14.87, 20.48], [-4.42, 9.57, 21.4], [-2.22, 12.76, 21.99], [-6.67, 7.56, 22.45], [-4.52, 15.04, 23.08], [-2.18, 10.0, 23.83], [-3.82, 8.59, 25.33], [-6.21, 13.28, 25.1], [-6.77, 11.78, 6.59], [2.26, 6.65, 7.14], [0.01, 5.28, 7.78], [-6.78, 9.0, 8.33], [0.0, 7.78, 8.93], [0.0, 2.46, 9.72], [2.26, 5.63, 10.34], [-6.78, 8.93, 10.98], [0.0, 7.73, 11.72], [-6.78, 11.35, 12.14], [0.0, 1.51, 12.89], [-0.0, 4.85, 13.49], [2.26, 7.98, 14.21], [-6.78, 11.31, 14.82], [-0.0, 1.48, 15.56], [2.26, 5.1, 15.99], [-0.0, 3.88, 16.74], [-0.0, 7.21, 17.34], [-6.78, 10.35, 18.06], [2.26, 5.06, 18.66], [-0.0, 3.85, 19.41], [2.22, 7.45, 19.83], [-0.04, 6.22, 20.62], [-0.08, 0.95, 21.02], [-6.76, 12.7, 21.71], [2.11, 7.37, 22.61], [0.04, 5.9, 23.34], [-6.97, 10.0, 23.61], [-0.02, 0.17, 23.81], [-0.35, 3.16, 25.03], [-2.25, 3.16, 6.59], [-2.25, 6.65, 7.14], [-4.51, 5.28, 7.78], [2.26, 9.0, 8.33], [-4.52, 7.78, 8.93], [0.0, 11.07, 9.72], [-2.26, 5.63, 10.34], [2.26, 8.93, 10.98], [-4.52, 7.73, 11.72], [-2.26, 2.73, 12.14], [-0.0, 10.13, 12.89], [-4.52, 4.85, 13.49], [-2.26, 7.98, 14.21], [-2.26, 2.7, 14.82], [0.0, 10.1, 15.56], [-2.26, 5.1, 15.99], [0.0, 12.5, 16.74], [-4.52, 7.21, 17.34], [2.26, 10.35, 18.06], [-2.26, 5.06, 18.66], [0.0, 12.47, 19.41], [-2.24, 7.46, 19.9], [-4.48, 6.26, 20.64], [-0.0, 9.56, 21.35], [-2.36, 4.05, 21.97], [-2.15, 7.43, 22.86], [-4.44, 6.26, 23.4], [2.21, 9.66, 23.94], [-0.05, 10.3, 25.38], [-2.38, 14.96, 25.33], [-3.81, 13.25, 44.03], [0.13, 10.14, 44.61], [-0.42, 11.19, 42.56], [-2.82, 11.5, 42.52], [-3.61, 12.89, 40.49], [0.2, 10.01, 40.53], [-0.41, 11.17, 38.54], [-2.81, 11.49, 38.54], [-3.6, 12.88, 36.57], [0.22, 9.98, 36.56], [-0.41, 11.17, 34.59], [-2.81, 11.49, 34.59], [-3.6, 12.88, 32.61], [0.22, 9.98, 32.61], [-0.42, 11.19, 30.64], [-2.83, 11.48, 30.6], [-3.58, 12.81, 28.53], [0.24, 10.03, 28.67], [-0.43, 11.26, 26.75], [-2.83, 11.46, 26.47], [-1.1, 8.07, 44.03], [-6.19, 13.59, 44.61], [2.29, 6.02, 42.56], [-0.11, 6.33, 42.52], [-0.9, 7.72, 40.49], [-6.12, 13.46, 40.53], [2.3, 5.99, 38.54], [-0.1, 6.32, 38.54], [-0.89, 7.71, 36.57], [-6.1, 13.43, 36.56], [2.3, 5.99, 34.59], [-0.1, 6.32, 34.59], [-0.89, 7.71, 32.61], [-6.1, 13.43, 32.61], [2.3, 6.03, 30.67], [-0.1, 6.35, 30.59], [-0.89, 7.78, 28.6], [-6.08, 13.43, 28.75], [2.19, 6.16, 26.98], [-0.13, 6.51, 26.51], [-7.42, 11.52, 44.03], [-3.48, 8.42, 44.61], [-4.04, 9.46, 42.56], [-6.43, 9.78, 42.52], [-7.22, 11.16, 40.49], [-3.41, 8.29, 40.53], [-4.02, 9.44, 38.54], [-6.42, 9.77, 38.54], [-7.21, 11.15, 36.57], [-3.39, 8.26, 36.56], [-4.02, 9.44, 34.59], [-6.42, 9.77, 34.59], [-7.21, 11.15, 32.61], [-3.39, 8.26, 32.61], [-4.04, 9.43, 30.63], [-6.44, 9.77, 30.62], [-7.22, 11.18, 28.63], [-3.4, 8.2, 28.68], [-4.1, 9.45, 26.81], [-6.46, 9.79, 26.68], [-4.71, 6.35, 44.03], [-0.77, 3.25, 44.61], [-1.32, 4.29, 42.56], [-3.72, 4.61, 42.52], [-4.51, 5.99, 40.49], [-0.7, 3.12, 40.53], [-1.31, 4.27, 38.54], [-3.71, 4.59, 38.54], [-4.5, 5.98, 36.57], [-0.68, 3.09, 36.56], [-1.31, 4.27, 34.59], [-3.71, 4.59, 34.59], [-4.5, 5.98, 32.61], [-0.68, 3.09, 32.61], [-1.33, 4.3, 30.66], [-3.72, 4.61, 30.59], [-4.48, 5.92, 28.5], [-0.68, 3.13, 28.71], [-1.38, 4.53, 26.94], [-3.69, 4.66, 26.38], [2.52, 9.8, 44.03], [-2.58, 15.31, 44.61], [-7.65, 7.74, 42.56], [3.51, 8.06, 42.52], [2.72, 9.44, 40.49], [-2.51, 15.18, 40.53], [-7.64, 7.72, 38.54], [3.52, 8.04, 38.54], [2.73, 9.43, 36.57], [-2.49, 15.15, 36.56], [-7.64, 7.72, 34.59], [3.52, 8.04, 34.59], [2.73, 9.43, 32.61], [-2.49, 15.15, 32.61], [-7.65, 7.72, 30.67], [3.51, 8.07, 30.61], [2.73, 9.45, 28.59], [-2.48, 15.08, 28.78], [-7.75, 7.88, 27.07], [3.47, 8.09, 26.56]], "relaxed_positions_A": [[-2.25, 11.78, 6.59], [-6.77, 6.65, 7.14], [-4.51, 13.9, 7.78], [-2.26, 9.0, 8.33], [-4.52, 16.4, 8.93], [-4.52, 11.07, 9.72], [-2.26, 14.25, 10.34], [-2.26, 8.93, 10.98], [-4.52, 16.35, 11.72], [-2.26, 11.35, 12.14], [-4.52, 10.13, 12.89], [-4.52, 13.46, 13.49], [-6.78, 7.98, 14.21], [-2.26, 11.31, 14.82], [-4.52, 10.1, 15.56], [-2.26, 13.71, 15.99], [-4.52, 12.5, 16.74], [-4.52, 15.83, 17.34], [-2.26, 10.35, 18.06], [-2.26, 13.68, 18.66], [-4.52, 12.47, 19.41], [-6.74, 7.49, 19.83], [-4.51, 14.87, 20.47], [-4.41, 9.59, 21.39], [-2.21, 12.77, 21.99], [-6.66, 7.56, 22.43], [-4.5, 15.04, 23.08], [-2.17, 10.0, 23.82], [-3.86, 8.61, 25.31], [-6.19, 13.27, 25.1], [-6.77, 11.78, 6.59], [2.26, 6.65, 7.14], [0.01, 5.28, 7.78], [-6.78, 9.0, 8.33], [0.0, 7.78, 8.93], [0.0, 2.46, 9.72], [2.26, 5.63, 10.34], [-6.78, 8.93, 10.98], [0.0, 7.73, 11.72], [-6.78, 11.35, 12.14], [0.0, 1.51, 12.89], [0.0, 4.85, 13.49], [2.26, 7.98, 14.21], [-6.78, 11.31, 14.82], [0.0, 1.48, 15.56], [2.26, 5.1, 15.99], [0.0, 3.88, 16.74], [0.0, 7.21, 17.34], [-6.78, 10.35, 18.06], [2.26, 5.06, 18.66], [0.0, 3.85, 19.41], [2.22, 7.45, 19.84], [-0.03, 6.22, 20.63], [-0.08, 0.96, 21.03], [-6.76, 12.69, 21.71], [2.11, 7.37, 22.61], [0.05, 5.9, 23.34], [-6.94, 9.99, 23.62], [0.01, 0.15, 23.84], [-0.34, 3.15, 25.02], [-2.25, 3.16, 6.59], [-2.25, 6.65, 7.14], [-4.51, 5.28, 7.78], [2.26, 9.0, 8.33], [-4.52, 7.78, 8.93], [0.0, 11.07, 9.72], [-2.26, 5.63, 10.34], [2.26, 8.93, 10.98], [-4.52, 7.73, 11.72], [-2.26, 2.73, 12.14], [0.0, 10.13, 12.89], [-4.52, 4.85, 13.49], [-2.26, 7.98, 14.21], [-2.26, 2.7, 14.82], [0.0, 10.1, 15.56], [-2.26, 5.1, 15.99], [0.0, 12.5, 16.74], [-4.52, 7.21, 17.34], [2.26, 10.35, 18.06], [-2.26, 5.06, 18.66], [0.0, 12.47, 19.41], [-2.24, 7.45, 19.92], [-4.48, 6.27, 20.63], [0.0, 9.57, 21.34], [-2.35, 4.05, 21.96], [-2.13, 7.44, 22.83], [-4.44, 6.26, 23.41], [2.23, 9.65, 23.94], [-0.06, 10.3, 25.37], [-2.37, 14.94, 25.33], [-3.81, 13.25, 44.04], [0.13, 10.15, 44.62], [-0.42, 11.19, 42.57], [-2.82, 11.51, 42.54], [-3.61, 12.9, 40.51], [0.2, 10.02, 40.55], [-0.41, 11.17, 38.56], [-2.81, 11.5, 38.56], [-3.6, 12.89, 36.58], [0.22, 9.99, 36.58], [-0.41, 11.17, 34.6], [-2.81, 11.5, 34.6], [-3.6, 12.89, 32.62], [0.22, 9.99, 32.62], [-0.43, 11.18, 30.65], [-2.83, 11.49, 30.6], [-3.58, 12.81, 28.53], [0.23, 10.03, 28.67], [-0.44, 11.25, 26.75], [-2.84, 11.47, 26.45], [-1.1, 8.08, 44.04], [-6.2, 13.6, 44.62], [2.29, 6.02, 42.57], [-0.11, 6.34, 42.54], [-0.9, 7.73, 40.51], [-6.13, 13.46, 40.55], [2.3, 6.0, 38.56], [-0.1, 6.33, 38.56], [-0.89, 7.71, 36.58], [-6.11, 13.44, 36.58], [2.3, 6.0, 34.6], [-0.1, 6.33, 34.6], [-0.89, 7.71, 32.62], [-6.11, 13.44, 32.62], [2.29, 6.02, 30.68], [-0.11, 6.35, 30.6], [-0.89, 7.77, 28.6], [-6.09, 13.43, 28.75], [2.19, 6.15, 26.97], [-0.14, 6.51, 26.5], [-7.43, 11.53, 44.04], [-3.49, 8.43, 44.62], [-4.04, 9.47, 42.57], [-6.44, 9.79, 42.54], [-7.23, 11.17, 40.51], [-3.42, 8.29, 40.55], [-4.03, 9.45, 38.56], [-6.43, 9.77, 38.56], [-7.21, 11.16, 36.58], [-3.4, 8.27, 36.58], [-4.03, 9.45, 34.6], [-6.43, 9.77, 34.6], [-7.21, 11.16, 32.62], [-3.4, 8.27, 32.62], [-4.05, 9.43, 30.64], [-6.45, 9.78, 30.63], [-7.22, 11.18, 28.63], [-3.4, 8.21, 28.67], [-4.12, 9.46, 26.8], [-6.47, 9.79, 26.67], [-4.72, 6.36, 44.04], [-0.78, 3.25, 44.62], [-1.33, 4.3, 42.57], [-3.73, 4.62, 42.54], [-4.52, 6.0, 40.51], [-0.7, 3.12, 40.55], [-1.32, 4.28, 38.56], [-3.72, 4.6, 38.56], [-4.5, 5.99, 36.58], [-0.69, 3.1, 36.58], [-1.32, 4.28, 34.6], [-3.72, 4.6, 34.6], [-4.5, 5.99, 32.62], [-0.69, 3.1, 32.62], [-1.34, 4.3, 30.67], [-3.73, 4.62, 30.59], [-4.49, 5.93, 28.5], [-0.69, 3.12, 28.7], [-1.38, 4.52, 26.93], [-3.69, 4.66, 26.37], [2.51, 9.81, 44.04], [-2.58, 15.32, 44.62], [-7.65, 7.75, 42.57], [3.5, 8.07, 42.54], [2.71, 9.45, 40.51], [-2.51, 15.19, 40.55], [-7.64, 7.73, 38.56], [3.51, 8.05, 38.56], [2.72, 9.44, 36.58], [-2.49, 15.16, 36.58], [-7.64, 7.73, 34.6], [3.51, 8.05, 34.6], [2.72, 9.44, 32.62], [-2.49, 15.16, 32.62], [-7.65, 7.72, 30.68], [3.5, 8.08, 30.61], [2.72, 9.45, 28.59], [-2.49, 15.09, 28.78], [-7.76, 7.87, 27.05], [3.45, 8.09, 26.55]], "largest_force_eV_per_A": 0.028}, "notes_on_the_results": {"warnings": ["The joined cell has rearranged, moving an atom of Br in BaHBr by 3.8 Å, and another search could end elsewhere."]}, "run_times": ["structure search with the learned potential PET-MAD and D3 (190 atoms): 405 s on 16 vCPUs (AMD EPYC).", "r²SCAN+rVV10 potentials and edges of a bulk crystal in our DFT code, 2 runs (4 to 6 atoms): 4 to 5 s each on 16 vCPUs (AMD EPYC).", "HSE06 band edges of a bulk crystal in our DFT code, 2 runs (4 to 6 atoms): 5 to 7 s each on 16 vCPUs (AMD EPYC).", "r²SCAN+rVV10 relaxation of a slab in our DFT code, 5 runs (90 to 190 atoms): 41 to 215 s each on 16 vCPUs (AMD EPYC).", "r²SCAN+rVV10 single point of a slab in our DFT code, 5 runs (90 to 190 atoms): 29 to 107 s each on 16 vCPUs (AMD EPYC)."]}